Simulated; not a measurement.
{"series": "Paramagnetic pairs with an interstitial C in 4H-SiC, at the charge -1", "what_changes": "its partner (a small v is a vacancy)", "about": "These values are gathered from the members' own records, and the series may have further members that aren't given here. A pair of members is compared in the methods that have both. The methods disagree on it if two put it in opposite orders, each by more than any stated margin, and it's otherwise too close to tell if one is within that margin. Signs are counted likewise. A percentage is null where the mean size is within the margin. Agreement between methods doesn't show that they're right.", "quantities": [{"quantity": "the principal hyperfine coupling of ¹³C, for the shell and along the axis where it's largest in HSE06, in MHz", "methods_and_checks": ["These are calculated by DFT in VASP, in HSE06, a dielectric-dependent PBE0, r²SCAN and PBEsol, all at HSE06's static structure, with no spin–orbit coupling. Even in the hybrids, a small isotropic part can be off by tens of per cent or more for that reason, as each record's tests on radicals show. Each cell has one k-point. For the same spin density a coupling goes as 1/S. Against measured couplings, HSE06's median error in size was 7% for nuclei other than transition-metal guests' own, which passed our check, and 39% for those, which missed it: d³ and d⁵ ions were too small, and the d⁷ and d⁸ ions of Co, Ni and Cu too large."], "members": [{"member": "C_Si, S = 1/2", "note": "on the quasi-cubic site of Si", "HSE06": 208.0, "DD-PBE0": 192.0, "r²SCAN": 269.0, "PBEsol": 153.0}, {"member": "Mg_Si, S = 1/2", "note": "on the quasi-cubic site of Si", "HSE06": 142.0, "DD-PBE0": 136.0, "r²SCAN": 152.0, "PBEsol": 123.0}, {"member": "O_i, S = 1/2", "HSE06": 150.0, "DD-PBE0": 141.0, "r²SCAN": 196.0, "PBEsol": 120.0}, {"member": "Ti_Si, S = 1/2", "note": "on the quasi-cubic site of Si; the PAW file's error in its metal's a is large", "HSE06": 136.0, "DD-PBE0": 124.0, "r²SCAN": 180.0, "PBEsol": 98.7}], "agreement": {"margin": 1.0, "all methods": {"on_each_member's_sign": {"agree": 4, "disagree": 0}, "on_each_pair's_order": {"agree": 4, "disagree": 2}}, "DD-PBE0 against HSE06": {"on_each_member's_sign": {"agree": 4, "disagree": 0}, "on_each_pair's_order": {"agree": 6, "disagree": 0}, "mean_difference": -10.8, "mean_absolute_difference_as_percent_of_the_mean_size": 6.8, "mean_absolute_difference_in_changes_between_members_as_percent_of_their_mean_size": 14.7}, "r²SCAN against HSE06": {"on_each_member's_sign": {"agree": 4, "disagree": 0}, "on_each_pair's_order": {"agree": 5, "disagree": 1}, "mean_difference": 40.2, "mean_absolute_difference_as_percent_of_the_mean_size": 25.3, "mean_absolute_difference_in_changes_between_members_as_percent_of_their_mean_size": 69.2}, "PBEsol against HSE06": {"on_each_member's_sign": {"agree": 4, "disagree": 0}, "on_each_pair's_order": {"agree": 5, "disagree": 1}, "mean_difference": -35.3, "mean_absolute_difference_as_percent_of_the_mean_size": 22.2, "mean_absolute_difference_in_changes_between_members_as_percent_of_their_mean_size": 51.5}}}, {"quantity": "the principal hyperfine coupling of ²⁹Si, for the shell and along the axis where it's largest in HSE06, in MHz", "methods_and_checks": ["These are calculated by DFT in VASP, in HSE06, a dielectric-dependent PBE0, r²SCAN and PBEsol, all at HSE06's static structure, with no spin–orbit coupling. Even in the hybrids, a small isotropic part can be off by tens of per cent or more for that reason, as each record's tests on radicals show. Each cell has one k-point. For the same spin density a coupling goes as 1/S. Against measured couplings, HSE06's median error in size was 7% for nuclei other than transition-metal guests' own, which passed our check, and 39% for those, which missed it: d³ and d⁵ ions were too small, and the d⁷ and d⁸ ions of Co, Ni and Cu too large."], "members": [{"member": "C_Si, S = 1/2", "note": "on the quasi-cubic site of Si", "HSE06": -71.9, "DD-PBE0": -70.8, "r²SCAN": -74.6, "PBEsol": -67.4}, {"member": "Mg_Si, S = 1/2", "note": "on the quasi-cubic site of Si", "HSE06": -113.0, "DD-PBE0": -111.0, "r²SCAN": -117.0, "PBEsol": -105.0}, {"member": "O_i, S = 1/2", "HSE06": -118.0, "DD-PBE0": -118.0, "r²SCAN": -121.0, "PBEsol": -118.0}, {"member": "Ti_Si, S = 1/2", "note": "on the quasi-cubic site of Si; the PAW file's error in its metal's a is large", "HSE06": -159.0, "DD-PBE0": -156.0, "r²SCAN": -160.0, "PBEsol": -147.0}], "agreement": {"margin": 1.0, "all methods": {"on_each_member's_sign": {"agree": 4, "disagree": 0}, "on_each_pair's_order": {"agree": 6, "disagree": 0}}, "DD-PBE0 against HSE06": {"on_each_member's_sign": {"agree": 4, "disagree": 0}, "on_each_pair's_order": {"agree": 6, "disagree": 0}, "mean_difference": 1.53, "mean_absolute_difference_as_percent_of_the_mean_size": 1.3, "mean_absolute_difference_in_changes_between_members_as_percent_of_their_mean_size": 3.7}, "r²SCAN against HSE06": {"on_each_member's_sign": {"agree": 4, "disagree": 0}, "on_each_pair's_order": {"agree": 6, "disagree": 0}, "mean_difference": -2.67, "mean_absolute_difference_as_percent_of_the_mean_size": 2.3, "mean_absolute_difference_in_changes_between_members_as_percent_of_their_mean_size": 3.5}, "PBEsol against HSE06": {"on_each_member's_sign": {"agree": 4, "disagree": 0}, "on_each_pair's_order": {"agree": 6, "disagree": 0}, "mean_difference": 6.12, "mean_absolute_difference_as_percent_of_the_mean_size": 5.3, "mean_absolute_difference_in_changes_between_members_as_percent_of_their_mean_size": 14.8}}}]}